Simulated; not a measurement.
{"reaction": "MoO2Br2 + SiHCl → MoO2(SiHBrCl)Br", "what": "Insertion in the gas: SiHCl inserts into the Mo–Br bond.", "about": "One reaction of two uncharged molecules in the gas. The first is a precursor for atomic layer or chemical vapour deposition, a fragment of one or the product of its earlier exchanges, and the other a co-reactant, etchant, by-product or radical that it may meet. Such reactions run where doses overlap, and are only analogues of those on a surface. The reaction was listed by rule, so the same pair may react faster in another way, and its molecules may never have been made. Each is taken as a monomer, though some, such as BH3 and many of Al's, dimerise. Formulas show which atoms are joined, and no multiple bonds.", "method": {"program": "PySCF 2.15.1, in Gaussian basis sets with density fitting. Elements beyond Kr have scalar-relativistic core potentials, and lighter ones no relativity.", "search": "The learned potential OrbMol-v2 searched each molecule's shapes, conformers and spins. It sought the path from random guesses with the bonds half made, and by drawing the free molecules together, and followed each saddle down on both sides. Isomers of one complex are taken to interconvert freely.", "structures": "The lowest few forms of each molecule and the lowest path's saddles were relaxed in ωB97X-D3(BJ), in def2-TZVP with def2-SVP on C and H. So were that path's intermediates, and the reactants' complex and the deepest one where the potential binds them by over 34 kJ/mol, in one whole spin. That functional also gave the harmonic vibrations (by finite differences), the dipoles, the Mayer bond orders and the Hirshfeld charges, whose free atoms are spherical, spin-restricted Hartree–Fock ones.", "energies": "Single points on those structures in def2-TZVPD, with no counterpoise correction. ωB97M-V is the main method, and each molecule has the spin that is lowest in it. Open shells are unrestricted, and so is a singlet saddle, pair's complex or molecule with a partly filled d shell, where ωB97X-D3(BJ) finds that lower. Those states were tested for stability only in that functional, from which the others start. The d⁰ molecules of Cr, Ru and Os were tested too, unless a doubt says otherwise, but are taken as open shells only where all four functionals prefer that by 8 kJ/mol or more, since exact exchange favours it. Other singlet molecules are restricted and untested. r²SCAN has no exact exchange, and usually puts barriers too low. Spin–orbit coupling is left out, but for the levels of free O, OH and halogen atoms, which are from separate first-order PBE0 runs in our DFT code.", "CCSD(T)": "On restricted Hartree–Fock orbitals with a frozen core, in def2-TZVPP, plus MP2's change on going to def2-QZVPP. It isn't extrapolated to a complete basis. Transition metals' outer s and p shells, and the d shells of Ga to Br and In to I, are correlated in these valence bases with no counterpoise correction, which overbinds their saddles and complexes (by up to 26 kJ/mol, or 39%, in a few tests in MP2).", "thermal_terms": "Ideal gases at 1 bar, of rigid rotors with unscaled harmonic vibrations, each in one conformer. The entropy of modes under about 100 cm⁻¹ is damped by Grimme's formula. All the methods share these terms.", "rates": "Transition-state theory from the free reactants over each saddle, with Eckart's tunnelling. That is in series with their meeting, as hard spheres 5 Å across, and with the products' parting, by detailed balance with such a meeting (or for a single product, with its falling apart at kT/h). They're forward rates, in the limit of high pressure, with any complex in a steady state. An error of 10 kJ/mol changes one eightfold at 300 °C. The shared entropies' error can be tenfold too, and isn't in the spread."}, "known_errors": ["Against measurements on small molecules, ωB97M-V missed three of our five marks. Its reaction enthalpies are off by 7 kJ/mol on average (8%) in 27 cases with no transition metal, which passed, and by 20 (24%) in 14 with one, which missed. Its 16 rates of abstraction are off threefold on average, which passed. Its 12 other rates are off twentyfold, and their changes between like cases by 106%, which missed. The worst are its only two of transition metals: Ti(NMe2)4 with NH3 is ten million times too slow, for no known reason, and Fe(CO)4 with H2, which changes spin, 20,000 times too fast. Its 20 activation energies are off by 7 kJ/mol (42%), which missed. In that order CCSD(T), which lacks that Ti case, is off by 6%, 16%, elevenfold, eightfold and 21%. Four more cases have no calculated rate. Nearly all the rates are of silanes and germanes, and none is of Mo, W, Ru, Rh or Ir, nor of an exchange between centres, a silylation, an addition to an oxo or a transfer of O.", "In 47 random cases with a rate, most of them small, a separate search from other random starts gave one over ten times higher in 1 (2%), by 300,000 times, and over ten times lower in 2.", "DFT refines only the potential's lowest saddle for a stage, unless that fails. "], "molecules": {"MoO2Br2": {"spin": "singlet", "reacting_bonds": ["Mo–Br 2.38 Å, order 1.03"], "charges_e": ["Mo +0.83"], "dipole_D": 1.25, "symmetry_number": 2}, "SiHCl": {"spin": "singlet", "dipole_D": 1.05, "symmetry_number": 1}, "MoO2(SiHBrCl)Br": {"spin": "singlet", "reacting_bonds": ["Mo–Si 2.53 Å, order 0.89", "Si–Br 2.20 Å, order 1.16"], "charges_e": ["Mo +0.74", "Si +0.20"], "dipole_D": 0.85, "symmetry_number": 1}}, "the_parted_bond_in_the_product": "Mo–Br 3.71 Å, order 0.06", "reaction_enthalpy_at_298_K_kJ_mol": {"ωB97M-V": -157.3, "PW6B95-D3(BJ)": -161.3, "PBE0-D3(BJ)": -174.1, "r²SCAN-D4": -167.5, "CCSD(T)": -156.4, "range": "17.7 kJ/mol, 11% of their mean size", "signs": "agree"}, "of_which_zero_point_kJ_mol": 9.3, "reaction_entropy_at_298_K_J_mol_K": -157.7, "ωB97M-V_reaction_free_energy_at_1_bar_kJ_mol": {"100 °C": -97.5, "200 °C": -80.3, "300 °C": -63.2, "400 °C": -46.1}, "paths": [{"whole_spin": "singlet", "tries": 64, "path": "The lowest found. A lower one may exist.", "stages": [{"no_barrier": "On the potential the free reactants can fall together into an intermediate with both the old and the new bonds with no barrier. ωB97X-D3(BJ) single points at 16 places on that approach, from +0 to -166 kJ/mol over those molecules in their lowest spins, show none over 4 kJ/mol, though one between two of them wouldn't show, and that functional and basis tend to bind more than ωB97M-V does."}, {"saddle_between": "an intermediate with both the old and the new bonds and the product, by descents in DFT", "imaginary_mode_cm-1": "27i", "enthalpy_over_the_free_reactants_at_298_K_kJ_mol": {"ωB97M-V": -146.6, "PW6B95-D3(BJ)": -154.3, "PBE0-D3(BJ)": -164.3, "r²SCAN-D4": -157.9, "CCSD(T)": -147.2, "range": "17.7 kJ/mol, 11% of their mean size", "signs": "agree"}, "of_which_zero_point_kJ_mol": 9.2, "entropy_at_298_K_J_mol_K": -179.1, "parting": ["Mo–Br 2.98 Å, order 0.30"], "forming": ["Mo–Si 2.50 Å, order 0.87", "Si–Br 2.25 Å, order 1.00"], "charge_on_the_first_reactants_atoms_e": -0.1, "structure_Å": "Mo 0.00 0.00 0.00; Br 0.30 -0.38 -2.37; Br -2.64 -1.30 -0.46; O -0.56 1.52 0.38; O 1.49 -0.19 0.72; Si -1.51 -1.32 1.48; H -2.37 -0.77 2.55; Cl -0.98 -3.22 1.96"}], "lowest_complexes_found": [{"what": "an intermediate with both the old and the new bonds", "enthalpy_over_the_free_reactants_at_298_K_kJ_mol": {"ωB97M-V": -142.8, "PW6B95-D3(BJ)": -150.8, "PBE0-D3(BJ)": -160.4, "r²SCAN-D4": -153.3, "range": "17.6 kJ/mol, 12% of their mean size", "signs": "agree"}, "entropy_at_298_K_J_mol_K": -163.3, "parting": ["Mo–Br 2.77 Å, order 0.45"], "forming": ["Mo–Si 2.49 Å, order 0.83", "Si–Br 2.28 Å, order 0.92"], "charge_on_the_first_reactants_atoms_e": -0.13}]}], "rates": {"°C": [100, 200, 300, 400], "log10_rate_constant_cm3_per_molecule_and_s": {"ωB97M-V": [-9.5, -9.5, -9.4, -9.4], "PW6B95-D3(BJ)": [-9.5, -9.5, -9.4, -9.4], "PBE0-D3(BJ)": [-9.5, -9.5, -9.4, -9.4], "r²SCAN-D4": [-9.5, -9.5, -9.4, -9.4], "CCSD(T)": [-9.5, -9.5, -9.4, -9.4], "range": [0.0, 0.0, 0.0, 0.0]}, "ωB97M-V_log10_chance_per_collision": [0.0, 0.0, 0.0, 0.0], "ωB97M-V_limited_at_300_°C_by": "the reactants' meeting, so this is only a ceiling, and the need to line up can make the real rate far lower", "ωB97M-V_tunnelling_factor_at_the_highest_saddle": [1.0, 1.0, 1.0, 1.0]}, "doubts": ["A single product has to lose its energy in collisions, so at a reactor's low pressure the rate can be far lower, or the product may fall apart in another way.", "Some of these results are doubtful; see the notes after them."], "notes_on_the_results": {"doubts": ["In ωB97X-D3(BJ) MoO2(SiHBrCl)Br has a singlet form at least 39 kJ/mol lower, in which a new Si–O bond has formed, so it may not last.", "Its highest saddle lies below the free reactants in electronic energy, where transition-state theory overstates the rate."]}, "run_times": ["search over shapes, conformers and spins, with the learned potential OrbMol-v2, 3 runs (3 to 8 atoms): 14 to 23 s each on 4 vCPUs (AMD EPYC).", "ωB97X-D3(BJ) relaxations and vibrations, and single points in four functionals, in PySCF, 2 runs (5 to 8 atoms): 280 to 1,703 s each on 8 vCPUs (AMD EPYC, Intel Xeon).", "ωB97X-D3(BJ) relaxations and vibrations, and single points in four functionals, in PySCF (3 atoms): 33 s on 4 vCPUs (AMD EPYC).", "search for a reaction's path, with the learned potential OrbMol-v2 (8 atoms): 114 s on 16 vCPUs (AMD EPYC).", "ωB97X-D3(BJ) single points along a path, in PySCF (8 atoms): 373 s on 8 vCPUs (AMD EPYC).", "ωB97X-D3(BJ) saddle search and vibrations, and single points in four functionals, in PySCF (8 atoms): 2,282 s on 8 vCPUs (AMD EPYC).", "ωB97X-D3(BJ) relaxation of a complex, its vibrations, and single points in four functionals, in PySCF (8 atoms): 1,023 s on 8 vCPUs (AMD EPYC).", "ωB97X-D3(BJ) relaxation of a complex, in PySCF (8 atoms): 757 s on 8 vCPUs (AMD EPYC).", "CCSD(T) in a triple-zeta basis, and MP2 in that and a quadruple-zeta one, in PySCF, 2 runs (8 atoms): 1,834 to 2,542 s each on 16 vCPUs (AMD EPYC).", "CCSD(T) in a triple-zeta basis, and MP2 in that and a quadruple-zeta one, in PySCF (5 atoms): 796 s on 8 vCPUs (AMD EPYC).", "CCSD(T) in a triple-zeta basis, and MP2 in that and a quadruple-zeta one, in PySCF (3 atoms): 40 s on 4 vCPUs (AMD EPYC)."]}